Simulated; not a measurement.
{"formula": "Ti2Ru5B4", "space_group": "Pbam", "property": "orbital make-up of the electronic states", "method": {"name": "r²SCAN, with Löwdin's projections of the states", "program": "our DFT code", "known_error": "In our tests on 61 crystals, our DFT code and VASP agreed within 0.05 eV on a centre and 1 point on a share nine times in ten, but another choice of orbitals often changes a share by 10 to 60% of itself, and typically moves a centre by 0.1 eV, or by 0.3 for an early metal's d and 0.7 for a metal's p."}, "notes": ["Our DFT code projects the states on free atoms' orbitals, made orthogonal by Löwdin's method, and our own script averages over energy, so counts and shares are approximate.", "A shell's centre is the mean energy of the middle 80% of its filled states, over all its element's atoms, and its marks are the means around their 10% and 90% points. Its count includes its share of the bonds, so a formally empty shell has one too.", "Energies are from the Fermi level, and states are counted down to −12 eV, or −17 for Ti 3d and B 2p. A shell may have gaps between its marks, so its centre is a mean and needn't be a level. Weight in a distant band can pull a mark far out, and the centre too.", "Densities of states are of both spins, and are converged to about 5%, except beside narrow peaks and in dips. Those at the Fermi level are averaged over about 0.1 eV, so beside a steep edge they take in its tail.", "The rest of the states lies in shells that aren't named, such as most elements' outer s, or in no orbital, as between the atoms. Most metals' empty p shells aren't projected on, so their neighbours' counts and shares take in part of that weight."], "structure": {"cell": {"a": 8.587, "b": 9.752, "c": 2.918}, "sites": [["Ti", "4g", 0.16, 0.1826, 0], ["Ru", "2b", 0, 0, 0.5], ["Ru", "4h", 0.0932, 0.7336, 0.5], ["Ru", "4h", 0.174, 0.4435, 0.5], ["B", "4g", 0.0352, 0.5843, 0], ["B", "4g", 0.145, 0.8971, 0]], "relaxed_in": "r²SCAN", "starting_structure": "a guess, made by putting other elements into another crystal's structure, and relaxing or resizing it with learned potentials"}, "values": {"filled_shells": {"Ti 3d": {"electrons_per_atom": 2.7, "centre_eV": -2.81, "lower_mark_eV": -5.8, "upper_mark_eV": -0.5}, "Ru 4d": {"electrons_per_atom": 7.2, "centre_eV": -3.8, "lower_mark_eV": -6.9, "upper_mark_eV": -1.5}, "B 2p": {"electrons_per_atom": 2.4, "centre_eV": -5.17, "lower_mark_eV": -8.0, "upper_mark_eV": -2.3}}, "states_at_the_fermi_level_per_eV_per_atom": 0.31, "mean_states_per_eV_per_atom_in_ranges_from_the_fermi_level": {"−1.5 to 0 eV": 0.33, "−0.3 to 0 eV": 0.27, "0 to 0.3 eV": 0.47, "0 to 1.5 eV": 0.83}, "shares_at_the_fermi_level_percent": {"Ru 4d": 50, "Ti 3d": 35, "B 2p": 11, "the rest": 4}, "states_at_the_fermi_level_per_eV_per_atom_of_its_element": {"Ti 3d": 0.6, "Ru 4d": 0.34, "B 2p": 0.092}}, "ground_state": {"method": "r²SCAN", "program": "our DFT code", "energy_above_hull_meV_per_atom": 3, "magnetic_order": "none"}, "notes_on_the_results": {"notes": ["Within 1.5 eV of the Fermi level the density of states, per eV and atom and averaged over about 0.1 eV, is highest (1.13) at +1.30 eV. Within 1.5 eV of the Fermi level it is lowest (0.20) at −0.70 eV."]}, "run_times": {"this_property": ["Our DFT code, r²SCAN single point with density of states (22 atoms, 192 k-points, 1,232-point k-mesh for the density of states): 57 s on 16 vCPUs (AMD EPYC)."]}}